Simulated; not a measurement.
{"material": "P6₃/mcm Hf₅Ge₃(10-10) on I4₁/amd HfSiO₄(101)", "family": "metals on semiconductors and insulators", "design": {"substrate": "HfSiO4", "film": "Hf5Ge3", "fit": 1}, "method": "One abrupt interface between two stoichiometric slabs in vacuum, at 0 K, with the film strained to the substrate. Indices are on the axes of each space group's standard setting. Each crystal was relaxed beforehand in r²SCAN+rVV10 in VASP. The learned potential PET-MAD ranked its faces and endings, and with D3 chose the arrangement, and but for magnetic metals and some other magnets set the film's thinning and inner displacements and each slab's far face, which DFT holds as they are. r²SCAN+rVV10 in our DFT code (PAW, 480 eV, dipole correction) relaxed up to 6 Å on each side of the interface, and the same atoms of each slab alone, for up to three pairs of endings. The values are those of the pair with the highest work of separation less the cost of its two cuts, which is the potential's less what the bare slabs gain in DFT. Band edges are those of the unstrained bulk crystals in HSE06, plus any spin–orbit shift from r²SCAN in VASP, lined up by the atoms' potentials in each slab's middle, and followed to the interface along any field there.", "check_against_measurements": {"summary": "The barriers were compared with published measurements on 249 pairs, whatever face was measured and with a pair's two barriers related by its measured gap, and were 0.45 eV off for electrons and 0.53 for holes (root mean square), with the largest misses on wide gaps. Their differences between two substrates under one metal beat predicting none, though for electrons only narrowly without the gaps of over 5 eV, but those between two metals on one substrate didn't: they were 0.44 eV off against 0.38, though 70% of those measured at 0.2 eV or more had the right sign. The works were compared with those of 62 pairs, mostly from liquid drops on ceramics or glass and then raised by 28% (the median by which the solid metals' calculated surface energies exceed their liquids' measured surface tensions), and were 0.76 J/m² too high on average, most of all on nitrides, SiC and diamond, and their differences were worse than predicting none (1.04 against 0.54 J/m²). The dipole is unchecked. Where two metals' barriers were calculated to differ by 0.65 eV or more, the measured difference was typically a third of that, so a ranking of metals is the calculation's, and may not hold in real contacts. The 25 electron barriers that were calculated at 0.6 eV or less, with 1.5 eV or more for holes, were 0.5 eV too low on average. About a fifth of the library was added after this comparison: most of its magnets, ordered alloys and semimetals, every crystal of over 24 atoms, and those with Pr, Nd or a noble gas. Eleven electron barriers with those metals, seven of them Cr's, were then 0.77 eV off, or 0.43 without Cr on BN, which was 2.2 eV too low. Three more were stopped unfinished.", "properties": {"electron barrier": {"bar": "missed, with an error in a change of substrate of 0.63 eV, against a bar of 0.40 and 1.31 for predicting no change", "least_change_taken_as_resolved": "0.65 eV"}, "hole barrier": {"bar": "missed, with an error in a change of substrate of 0.80 eV, against a bar of 0.40 and 1.71 for predicting no change", "least_change_taken_as_resolved": "0.8 eV"}}, "failed": {"a barrier's change between two metals on one substrate": "an error of 0.44 eV, against a bar of 0.40 and 0.38 for predicting no change", "work of separation": "an error in a change of 1.04 J/m², against a bar of 0.45 and 0.54 for predicting no change"}}, "known_limit": "Against measurements of liquid metals on crystals with a gap, this method's works of separation did worse than predicting no change. They are those of ideal, clean faces, and can be many times the measured ones, above all on diamond, SiC and nitrides.", "warnings": ["Nothing tests how far the two crystals would react in time, or whether this interface could be grown. Other faces, endings or oxygen contents can give very different values."], "substrate": {"formula": "HfSiO4", "space_group": "I4_1/amd", "lattice_lengths_A": [6.557, 6.557, 5.963], "face": "(101)", "cells_in_the_ending": 1, "outer_planes_before_relaxing": "Hf, O₃ at 0.4 Å, SiO at 1.1 Å, SiO at 2.2 Å", "on_the_relaxed_bare_face": "each element's outermost atom lies at a depth of 0.0 Å for O, 0.2 Å for Hf and 0.8 Å for Si", "hse06_gap_eV": 7.29, "r2scan_rvv10_gap_without_spin_orbit_coupling_eV": 6.06, "spin_orbit_coupling_included": true, "bare_ionisation_energy_eV": 7.26, "bare_electron_affinity_eV": -0.03}, "film": {"formula": "Hf5Ge3", "space_group": "P6_3/mcm", "lattice_lengths_A": [7.929, 7.929, 5.502], "face": "(10-10)", "cells_in_the_ending": 1, "outer_planes_before_relaxing": "Hf₂, Hf₂ at 0.6 Å, Ge₂ at 0.9 Å, Ge₂ at 2.5 Å", "on_the_relaxed_bare_face": "each element's outermost atom lies at a depth of 0.0 Å for Hf and 0.3 Å for Ge", "note": "The lattice lengths are the unstrained crystal's, and the bare levels the strained film's.", "bare_work_function_eV": 3.76}, "fit": "2 cells of Hf₅Ge₃(10-10) on 3 of HfSiO₄(101), with [0001] along [1-1-1], in 87.2 Å² and 244 atoms; the film is strained by +2.1% and −2.2% in the plane and +0.1% along its normal", "values": {"electron_barrier_eV": 1.95, "hole_barrier_eV": 5.34, "work_of_separation_J_per_m2": 2.17, "shortest_distance_across_A": 2.24, "interface_dipole_eV": 1.84}, "standard_errors": {}, "definitions": {"electron_barrier_eV": "The substrate's conduction edge less the Fermi level.", "hole_barrier_eV": "The Fermi level less the substrate's valence edge.", "work_of_separation_J_per_m2": "The energy to part the interface into two relaxed slabs, with the film still strained.", "shortest_distance_across_A": "The shortest distance between an atom of the substrate and one of the film.", "interface_dipole_eV": "How far joining raises the film's levels against the substrate's, from where a common vacuum level puts them."}, "search": ["the learned potential PET-MAD, with D3's dispersion, relaxed 30 placings of 3 pairs of endings, and has a work of separation of 2.24 J/m² for this one", "HfSiO₄ ends, before relaxing and in one cell of its face, in Hf, O₃ at 0.4 Å, SiO at 1.1 Å, SiO at 2.2 Å", "Hf₅Ge₃ ends, before relaxing and in one cell of its face, in Hf₂, Hf₂ at 0.6 Å, Ge₂ at 0.9 Å, Ge₂ at 2.5 Å"], "other_endings": ["in the same DFT with Hf₅Ge₃ ending in Ge₂, Hf₂ at 0.4 Å, Hf₂ at 0.9 Å, Hf₂Ge₂ at 2.7 Å, which ranks 0.52 J/m² behind: electron barrier 2.33 eV, hole barrier 4.96 eV, dipole +2.18 eV and work of separation 1.57 J/m², with a bare work function of 4.48 eV for Hf₅Ge₃ and Hf–O nearest across (its joined cell's furthest atom, of Hf, moved 1.55 Å; less sure, for a rearranged joined cell)", "in the same DFT with Hf₅Ge₃ ending in Hf₂Ge₂, Hf₂ at 1.7 Å, Hf₂ at 2.3 Å, Ge₂ at 2.7 Å, which ranks 0.71 J/m² behind: electron barrier 2.97 eV, hole barrier 4.32 eV, dipole +0.82 eV and work of separation 1.48 J/m², with a bare work function of 3.77 eV for Hf₅Ge₃ and Hf–O nearest across (its joined cell's furthest atom, of Hf, moved 0.66 Å)"], "bonding": "shortest distance across 2.24 Å (Hf–O, the film's atom first); contacts within 1.17 times their covalent radii and 0.7 Å of both atoms' shortest: Hf–O 16.1 per nm² at 2.24–2.81 Å, Ge–Hf 2.3 per nm² at 2.65–2.66 Å, Hf–Hf 2.3 per nm² at 2.79–2.95 Å", "structure": {"cell_A": [[5.512, 0.0, 0.0], [-0.675, 15.814, 0.0], [0.0, 0.0, 48.0]], "symbols": "Hf O O O O Si Si O O O O Hf Hf O O O O Si Si O O O O Hf Hf O O O O Si Si O O O O Hf Hf O O O O Si Si O O O O Hf Hf O O O O Si Si O O O O Hf Hf O O O O Si Si O O O O Hf Hf O O O O Si Si O O O O Hf Hf O O O O Si Si O O O O Hf Hf O O O O Si Si O O O O Hf Hf O O O O Si Si O O O O Hf Hf O O O O Si Si O O O O Hf Hf O O O O Si Si O O O O Hf Hf O O O O Si Si O O O O Hf Hf O O O O Si Si O O O O Hf Hf O O O O Si Si O O O O Hf Hf Hf Ge Ge Hf Hf Hf Hf Ge Ge Ge Ge Hf Hf Hf Hf Hf Hf Ge Ge Hf Hf Hf Hf Ge Ge Ge Ge Hf Hf Hf Hf Hf Hf Ge Ge Hf Hf Hf Hf Ge Ge Ge Ge Hf Hf Hf Hf Hf Hf Ge Ge Hf Hf Hf Hf Ge Ge Ge Ge Hf Hf Hf Hf", "substrate_atoms": 180, "positions_from_the_learned_potential_A": [[4.5, 3.33, 6.99], [3.13, 4.77, 6.82], [-0.03, 1.6, 6.82], [2.88, 2.13, 7.28], [0.55, 4.49, 7.63], [0.28, 0.2, 7.56], [2.95, 2.19, 8.85], [4.29, 3.17, 9.0], [0.4, 0.3, 9.24], [1.69, 2.77, 9.66], [3.14, 0.81, 9.66], [0.31, 4.31, 9.95], [1.39, 1.03, 11.03], [-0.04, 2.54, 11.37], [4.03, 4.49, 11.37], [1.27, 5.02, 11.64], [2.86, 2.11, 12.13], [4.16, 3.08, 12.15], [1.41, 5.12, 13.25], [1.1, 0.81, 13.27], [4.3, 3.18, 13.76], [4.0, 0.39, 14.05], [1.55, 3.71, 14.05], [2.55, 1.89, 14.35], [5.31, 3.93, 15.46], [2.24, 0.15, 15.76], [0.8, 2.1, 15.76], [3.55, 2.63, 16.05], [1.25, 5.0, 16.54], [0.94, 0.69, 16.56], [3.69, 2.73, 17.66], [5.0, 3.7, 17.68], [1.08, 0.8, 18.17], [2.39, 3.28, 18.46], [3.83, 1.33, 18.46], [0.94, 4.77, 18.77], [2.08, 1.54, 19.87], [0.63, 3.03, 20.17], [4.7, 4.99, 20.17], [0.33, 0.24, 20.46], [3.53, 2.61, 20.95], [4.84, 3.58, 20.97], [0.47, 0.35, 22.07], [1.77, 1.31, 22.09], [4.97, 3.66, 22.6], [4.66, 0.88, 22.85], [2.22, 4.21, 22.89], [3.22, 2.38, 23.16], [0.48, 4.43, 24.24], [2.92, 0.64, 24.59], [1.51, 2.61, 24.72], [4.31, 3.03, 24.92], [0.2, 0.29, 25.33], [1.62, 1.15, 25.43], [4.41, 3.3, 26.5], [0.03, 4.46, 26.49], [1.84, 1.01, 27.03], [3.0, 3.62, 27.21], [4.97, 2.22, 27.58], [5.34, 0.21, 27.44], [0.6, 8.6, 6.99], [4.74, 10.04, 6.82], [1.58, 6.87, 6.82], [4.49, 7.4, 7.28], [2.16, 9.76, 7.63], [1.89, 5.48, 7.56], [4.57, 7.46, 8.85], [0.39, 8.45, 9.0], [2.02, 5.57, 9.24], [3.3, 8.04, 9.66], [4.75, 6.08, 9.66], [1.92, 9.58, 9.95], [3.0, 6.3, 11.03], [1.57, 7.81, 11.37], [0.13, 9.76, 11.37], [2.88, 10.29, 11.64], [4.47, 7.39, 12.13], [0.26, 8.35, 12.15], [3.02, 10.39, 13.25], [2.71, 6.08, 13.27], [0.4, 8.45, 13.76], [0.1, 5.66, 14.05], [3.16, 8.98, 14.05], [4.16, 7.16, 14.35], [1.41, 9.2, 15.46], [3.85, 5.42, 15.76], [2.41, 7.37, 15.76], [5.17, 7.9, 16.05], [2.86, 10.27, 16.54], [2.55, 5.96, 16.56], [-0.21, 8.0, 17.66], [1.1, 8.97, 17.68], [2.69, 6.07, 18.17], [4.0, 8.55, 18.46], [-0.07, 6.6, 18.46], [2.55, 10.04, 18.77], [3.69, 6.81, 19.87], [2.24, 8.31, 20.17], [0.8, 10.26, 20.17], [1.94, 5.51, 20.46], [5.15, 7.89, 20.95], [0.94, 8.85, 20.97], [2.08, 5.62, 22.07], [3.38, 6.58, 22.09], [1.06, 8.95, 22.6], [0.79, 6.15, 22.88], [3.81, 9.48, 22.87], [4.83, 7.65, 23.15], [2.09, 9.67, 24.26], [4.54, 5.91, 24.57], [3.13, 7.86, 24.61], [0.3, 8.36, 24.94], [1.97, 5.54, 25.31], [3.29, 6.47, 25.41], [0.49, 8.51, 26.53], [1.96, 9.23, 26.46], [3.46, 6.45, 27.07], [5.01, 9.51, 27.3], [0.67, 7.14, 27.46], [1.71, 5.2, 27.42], [2.21, 13.87, 6.99], [0.84, 15.31, 6.82], [3.19, 12.14, 6.82], [0.59, 12.67, 7.28], [3.77, 15.03, 7.63], [3.5, 10.75, 7.56], [0.67, 12.73, 8.85], [2.0, 13.72, 9.0], [3.63, 10.84, 9.24], [4.91, 13.31, 9.66], [0.85, 11.35, 9.66], [3.53, 14.85, 9.95], [4.61, 11.57, 11.03], [3.19, 13.08, 11.37], [1.74, 15.03, 11.37], [4.49, 15.56, 11.64], [0.57, 12.66, 12.13], [1.87, 13.62, 12.15], [4.63, 15.66, 13.25], [4.32, 11.35, 13.27], [2.01, 13.72, 13.76], [1.71, 10.93, 14.05], [4.77, 14.25, 14.05], [0.26, 12.43, 14.35], [3.02, 14.47, 15.46], [-0.05, 10.69, 15.76], [4.02, 12.64, 15.76], [1.27, 13.17, 16.05], [4.47, 15.54, 16.54], [4.16, 11.24, 16.56], [1.41, 13.27, 17.66], [2.71, 14.24, 17.68], [4.3, 11.34, 18.17], [0.1, 13.82, 18.46], [1.55, 11.87, 18.46], [4.16, 15.31, 18.77], [-0.21, 12.08, 19.87], [3.85, 13.58, 20.17], [2.41, 15.53, 20.17], [3.55, 10.79, 20.46], [1.25, 13.16, 20.95], [2.55, 14.12, 20.97], [3.69, 10.89, 22.07], [5.0, 11.85, 22.09], [2.66, 14.2, 22.6], [2.39, 11.44, 22.89], [-0.07, 14.76, 22.88], [0.93, 12.91, 23.18], [3.66, 14.97, 24.17], [0.66, 11.25, 24.7], [4.71, 13.23, 24.67], [1.95, 13.86, 25.03], [3.59, 10.8, 25.25], [4.84, 11.81, 25.46], [1.82, 13.68, 26.65], [3.08, 14.56, 27.32], [4.71, 12.08, 27.09], [0.5, 14.36, 27.43], [1.9, 12.14, 27.03], [3.15, 10.6, 27.38], [1.92, 4.6, 41.08], [4.46, 8.81, 41.08], [1.67, 9.73, 41.18], [4.71, 3.68, 41.18], [1.76, 7.68, 39.49], [4.62, 5.73, 39.48], [3.02, 10.66, 38.88], [0.27, 10.66, 38.86], [4.49, 8.24, 38.47], [1.9, 5.17, 38.47], [1.73, 9.12, 36.96], [4.65, 4.29, 36.96], [3.19, 6.71, 36.54], [0.43, 6.71, 36.57], [4.48, 9.67, 36.01], [1.91, 3.74, 36.01], [1.79, 8.69, 34.27], [4.59, 4.72, 34.27], [1.81, 5.82, 34.27], [4.57, 7.59, 34.27], [1.86, 3.74, 32.49], [4.43, 9.69, 32.64], [3.16, 6.75, 31.99], [0.4, 6.68, 31.98], [4.55, 4.3, 31.49], [1.55, 9.11, 31.7], [1.83, 5.19, 30.07], [4.51, 8.33, 30.14], [3.28, 2.84, 29.33], [0.52, 2.76, 29.66], [4.55, 5.93, 29.02], [1.78, 7.83, 29.31], [1.58, 12.51, 41.08], [4.8, 0.9, 41.08], [2.01, 1.83, 41.18], [4.38, 11.58, 41.18], [1.42, 15.59, 39.49], [4.29, 13.63, 39.48], [3.36, 2.75, 38.88], [0.6, 2.75, 38.86], [4.83, 0.33, 38.47], [1.56, 13.08, 38.47], [2.07, 1.21, 36.96], [4.31, 12.2, 36.96], [2.85, 14.61, 36.54], [0.1, 14.61, 36.57], [4.81, 1.76, 36.01], [1.57, 11.65, 36.01], [2.13, 0.78, 34.27], [4.25, 12.63, 34.27], [1.48, 13.73, 34.27], [4.23, 15.49, 34.27], [1.61, 11.65, 32.63], [4.84, 1.75, 32.47], [2.89, 14.54, 31.95], [0.15, 14.63, 31.97], [4.51, 12.23, 31.61], [2.14, 1.22, 31.49], [1.51, 12.99, 30.09], [4.9, 0.25, 30.07], [2.99, 10.66, 30.15], [0.21, 10.63, 29.18], [4.36, 13.4, 28.98], [1.6, 15.55, 29.06]], "relaxed_positions_A": [[4.5, 3.33, 6.99], [3.13, 4.77, 6.82], [-0.03, 1.6, 6.82], [2.88, 2.13, 7.28], [0.55, 4.49, 7.63], [0.28, 0.2, 7.56], [2.95, 2.19, 8.85], [4.29, 3.17, 9.0], [0.4, 0.3, 9.24], [1.69, 2.77, 9.66], [3.14, 0.81, 9.66], [0.31, 4.31, 9.95], [1.39, 1.03, 11.03], [-0.04, 2.54, 11.37], [4.03, 4.49, 11.37], [1.27, 5.02, 11.64], [2.86, 2.11, 12.13], [4.16, 3.08, 12.15], [1.41, 5.12, 13.25], [1.1, 0.81, 13.27], [4.3, 3.18, 13.76], [4.0, 0.39, 14.05], [1.55, 3.71, 14.05], [2.55, 1.89, 14.35], [5.31, 3.93, 15.46], [2.24, 0.15, 15.76], [0.8, 2.1, 15.76], [3.55, 2.63, 16.05], [1.25, 5.0, 16.54], [0.94, 0.69, 16.56], [3.69, 2.73, 17.66], [5.0, 3.7, 17.68], [1.08, 0.8, 18.17], [2.39, 3.28, 18.46], [3.83, 1.33, 18.46], [0.94, 4.77, 18.77], [2.08, 1.54, 19.87], [0.63, 3.03, 20.17], [4.7, 4.99, 20.17], [0.33, 0.24, 20.46], [3.53, 2.61, 20.95], [4.84, 3.58, 20.97], [0.47, 0.35, 22.07], [1.77, 1.31, 22.09], [4.98, 3.67, 22.59], [4.65, 0.88, 22.82], [2.22, 4.2, 22.86], [3.22, 2.39, 23.19], [0.49, 4.44, 24.25], [2.92, 0.64, 24.56], [1.52, 2.6, 24.69], [4.29, 3.03, 24.89], [0.23, 0.29, 25.29], [1.64, 1.15, 25.44], [4.42, 3.3, 26.47], [0.08, 4.4, 26.39], [1.89, 1.02, 27.03], [3.05, 3.7, 27.21], [4.92, 2.18, 27.52], [5.33, 0.2, 27.45], [0.6, 8.6, 6.99], [4.74, 10.04, 6.82], [1.58, 6.87, 6.82], [4.49, 7.4, 7.28], [2.16, 9.76, 7.63], [1.89, 5.48, 7.56], [4.57, 7.46, 8.85], [0.39, 8.45, 9.0], [2.02, 5.57, 9.24], [3.3, 8.04, 9.66], [4.75, 6.08, 9.66], [1.92, 9.58, 9.95], [3.0, 6.3, 11.03], [1.57, 7.81, 11.37], [0.13, 9.76, 11.37], [2.88, 10.29, 11.64], [4.47, 7.39, 12.13], [0.26, 8.35, 12.15], [3.02, 10.39, 13.25], [2.71, 6.08, 13.27], [0.4, 8.45, 13.76], [0.1, 5.66, 14.05], [3.16, 8.98, 14.05], [4.16, 7.16, 14.35], [1.41, 9.2, 15.46], [3.85, 5.42, 15.76], [2.41, 7.37, 15.76], [5.17, 7.9, 16.05], [2.86, 10.27, 16.54], [2.55, 5.96, 16.56], [-0.21, 8.0, 17.66], [1.1, 8.97, 17.68], [2.69, 6.07, 18.17], [4.0, 8.55, 18.46], [-0.07, 6.6, 18.46], [2.55, 10.04, 18.77], [3.69, 6.81, 19.87], [2.24, 8.31, 20.17], [0.8, 10.26, 20.17], [1.94, 5.51, 20.46], [5.15, 7.89, 20.95], [0.94, 8.85, 20.97], [2.08, 5.62, 22.07], [3.38, 6.58, 22.09], [1.06, 8.96, 22.59], [0.77, 6.15, 22.85], [3.81, 9.47, 22.84], [4.83, 7.66, 23.19], [2.09, 9.67, 24.28], [4.54, 5.91, 24.56], [3.13, 7.86, 24.6], [0.29, 8.36, 24.93], [1.97, 5.54, 25.29], [3.29, 6.47, 25.43], [0.5, 8.52, 26.55], [1.96, 9.23, 26.41], [3.46, 6.45, 27.08], [5.01, 9.55, 27.27], [0.68, 7.15, 27.45], [1.65, 5.19, 27.45], [2.21, 13.87, 6.99], [0.84, 15.31, 6.82], [3.19, 12.14, 6.82], [0.59, 12.67, 7.28], [3.77, 15.03, 7.63], [3.5, 10.75, 7.56], [0.67, 12.73, 8.85], [2.0, 13.72, 9.0], [3.63, 10.84, 9.24], [4.91, 13.31, 9.66], [0.85, 11.35, 9.66], [3.53, 14.85, 9.95], [4.61, 11.57, 11.03], [3.19, 13.08, 11.37], [1.74, 15.03, 11.37], [4.49, 15.56, 11.64], [0.57, 12.66, 12.13], [1.87, 13.62, 12.15], [4.63, 15.66, 13.25], [4.32, 11.35, 13.27], [2.01, 13.72, 13.76], [1.71, 10.93, 14.05], [4.77, 14.25, 14.05], [0.26, 12.43, 14.35], [3.02, 14.47, 15.46], [-0.05, 10.69, 15.76], [4.02, 12.64, 15.76], [1.27, 13.17, 16.05], [4.47, 15.54, 16.54], [4.16, 11.24, 16.56], [1.41, 13.27, 17.66], [2.71, 14.24, 17.68], [4.3, 11.34, 18.17], [0.1, 13.82, 18.46], [1.55, 11.87, 18.46], [4.16, 15.31, 18.77], [-0.21, 12.08, 19.87], [3.85, 13.58, 20.17], [2.41, 15.53, 20.17], [3.55, 10.79, 20.46], [1.25, 13.16, 20.95], [2.55, 14.12, 20.97], [3.69, 10.89, 22.07], [5.0, 11.85, 22.09], [2.68, 14.2, 22.59], [2.38, 11.45, 22.86], [-0.06, 14.75, 22.85], [0.94, 12.92, 23.23], [3.68, 14.98, 24.19], [0.65, 11.25, 24.68], [4.73, 13.22, 24.64], [1.97, 13.86, 25.03], [3.59, 10.8, 25.2], [4.82, 11.81, 25.46], [1.81, 13.66, 26.66], [3.04, 14.52, 27.38], [4.65, 12.1, 27.07], [0.48, 14.36, 27.4], [1.85, 12.12, 27.0], [3.13, 10.6, 27.39], [1.9, 4.6, 41.09], [4.45, 8.81, 41.09], [1.66, 9.73, 41.19], [4.7, 3.67, 41.19], [1.74, 7.68, 39.49], [4.61, 5.73, 39.49], [3.01, 10.66, 38.89], [0.25, 10.66, 38.86], [4.48, 8.24, 38.48], [1.88, 5.17, 38.48], [1.72, 9.11, 36.97], [4.64, 4.29, 36.97], [3.18, 6.7, 36.55], [0.42, 6.7, 36.58], [4.46, 9.66, 36.01], [1.89, 3.74, 36.01], [1.78, 8.69, 34.28], [4.58, 4.72, 34.28], [1.8, 5.82, 34.28], [4.56, 7.59, 34.28], [1.83, 3.74, 32.48], [4.41, 9.68, 32.64], [3.15, 6.77, 32.0], [0.4, 6.65, 31.99], [4.52, 4.3, 31.49], [1.5, 9.11, 31.7], [1.86, 5.19, 30.09], [4.54, 8.34, 30.16], [3.26, 2.83, 29.26], [0.51, 2.77, 29.64], [4.5, 5.95, 29.03], [1.77, 7.82, 29.33], [1.57, 12.5, 41.09], [4.79, 0.9, 41.09], [1.99, 1.83, 41.19], [4.36, 11.58, 41.19], [1.41, 15.59, 39.49], [4.27, 13.63, 39.49], [3.34, 2.75, 38.89], [0.59, 2.75, 38.86], [4.81, 0.33, 38.48], [1.55, 13.08, 38.48], [2.06, 1.21, 36.97], [4.3, 12.2, 36.97], [2.84, 14.61, 36.55], [0.08, 14.61, 36.58], [4.8, 1.76, 36.01], [1.56, 11.65, 36.01], [2.12, 0.78, 34.28], [4.24, 12.63, 34.28], [1.46, 13.73, 34.28], [4.22, 15.49, 34.28], [1.59, 11.65, 32.63], [4.82, 1.74, 32.45], [2.87, 14.52, 31.94], [0.12, 14.65, 31.99], [4.5, 12.24, 31.62], [2.12, 1.22, 31.51], [1.46, 12.97, 30.09], [4.87, 0.24, 30.07], [3.0, 10.66, 30.17], [0.22, 10.61, 29.2], [4.35, 13.37, 28.99], [1.57, 15.55, 29.05]], "largest_force_eV_per_A": 0.072}, "run_times": ["structure search with the learned potential PET-MAD and D3 (244 atoms): 622 s on 16 vCPUs (AMD EPYC).", "r²SCAN+rVV10 potentials and edges of a bulk crystal in our DFT code (12 atoms): 7 s on 16 vCPUs (AMD EPYC).", "HSE06 band edges of a bulk crystal in our DFT code (12 atoms): 29 s on 16 vCPUs (Intel Xeon).", "r²SCAN+rVV10 relaxation of a slab in our DFT code, 7 runs (64 to 244 atoms): 135 to 4,230 s each on 16 vCPUs (Intel Xeon).", "r²SCAN+rVV10 single point of a slab in our DFT code, 3 runs (244 atoms): 298 to 444 s each on 60 vCPUs (AMD EPYC, Intel Xeon).", "r²SCAN+rVV10 single point of a slab in our DFT code, 4 runs (64 to 180 atoms): 69 to 250 s each on 16 vCPUs (Intel Xeon)."]}